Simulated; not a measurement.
{"material": "Cmcm Pd₃S(001) on F-43m LiAlGe(110)", "family": "metals on semiconductors and insulators", "design": {"substrate": "LiAlGe", "film": "Pd3S", "fit": 1}, "method": "One abrupt interface between two stoichiometric slabs in vacuum, at 0 K, with the film strained to the substrate. Each crystal was relaxed beforehand in r²SCAN+rVV10 in VASP. The learned potential PET-MAD ranked its faces and endings, and with D3 chose the arrangement, and but for a ferromagnet set the film's thinning and inner displacements and each slab's far face, which DFT holds as they are. r²SCAN+rVV10 in our DFT code (PAW, 480 eV, dipole correction) relaxed up to 6 Å on each side of the interface, and the same atoms of each slab alone, for up to three pairs of endings. The values are those of the pair with the highest work of separation less what its two cuts cost in the potential. Band edges are those of the unstrained bulk crystals in HSE06, plus any spin–orbit shift from r²SCAN in VASP, lined up by the atoms' potentials in each slab's middle, and followed to the interface along any field there.", "check_against_measurements": {"summary": "The barriers were compared with published measurements on 249 pairs, whatever face was measured and with a pair's two barriers related by its measured gap, and were 0.45 eV off for electrons and 0.53 for holes (root mean square), with the largest misses on wide gaps. Their differences between two substrates under one metal beat predicting none, though for electrons only narrowly without the gaps of over 5 eV, but those between two metals on one substrate didn't: they were 0.44 eV off against 0.38, though 70% of those measured at 0.2 eV or more had the right sign. The works were compared with those of 62 pairs, mostly from liquid drops on ceramics or glass and then raised by 28% (the median by which the solid metals' calculated surface energies exceed their liquids' measured surface tensions), and were 0.76 J/m² too high on average, most of all on nitrides, SiC and diamond, and their differences were worse than predicting none (1.04 against 0.54 J/m²). The dipole is unchecked. Where two metals' barriers were calculated to differ by 0.65 eV or more, the measured difference was typically a third of that, so a ranking of metals is the calculation's, and may not hold in real contacts. The 25 electron barriers that were calculated at 0.6 eV or less, with 1.5 eV or more for holes, were 0.5 eV too low on average. About a fifth of the library was added after this comparison: most of its magnets, ordered alloys and semimetals, every crystal of over 24 atoms, and those with Pr, Nd or a noble gas. Eleven electron barriers with those metals, seven of them Cr's, were then 0.77 eV off, or 0.43 without Cr on BN, which was 2.2 eV too low. Three more were stopped unfinished.", "properties": {"electron barrier": {"bar": "missed, with an error in a change of substrate of 0.63 eV, against a bar of 0.40 and 1.31 for predicting no change", "least_change_taken_as_resolved": "0.65 eV"}, "hole barrier": {"bar": "missed, with an error in a change of substrate of 0.80 eV, against a bar of 0.40 and 1.71 for predicting no change", "least_change_taken_as_resolved": "0.8 eV"}}, "failed": {"a barrier's change between two metals on one substrate": "an error of 0.44 eV, against a bar of 0.40 and 0.38 for predicting no change", "work of separation": "an error in a change of 1.04 J/m², against a bar of 0.45 and 0.54 for predicting no change"}}, "warnings": ["Nothing tests whether the two crystals would react, or whether this interface could be grown. Other faces, endings or oxygen contents can give very different values."], "caution": "Some of these results are doubtful; see the notes after them.", "substrate": {"formula": "LiAlGe", "space_group": "F-43m", "lattice_lengths_A": [5.951, 5.951, 5.951], "face": "(110)", "cells_in_the_ending": 1, "outer_planes_before_relaxing": "LiAlGe, LiAlGe at 2.1 Å", "hse06_gap_eV": 0.32, "spin_orbit_coupling_included": true, "bare_ionisation_energy_eV": 3.9, "bare_electron_affinity_eV": 3.57}, "film": {"formula": "Pd3S", "space_group": "Cmcm", "lattice_lengths_A": [7.367, 5.358, 6.299], "face": "(001)", "cells_in_the_ending": 1, "outer_planes_before_relaxing": "Pd, Pd₂S at 1.6 Å", "bare_work_function_eV": 4.87}, "fit": "4 cells of Pd₃S(001) on 3 of LiAlGe(110), with [100] along [1-1-2], in 75.1 Å² and 163 atoms; the film is strained by −1.1% and −3.8% in the plane and +4.9% along its normal", "values": {"electron_barrier_eV": 0.26, "hole_barrier_eV": 0.07, "work_of_separation_J_per_m2": 2.34, "shortest_distance_across_A": 2.34, "interface_dipole_eV": 1.04}, "standard_errors": {"electron_barrier_eV": 0.2, "hole_barrier_eV": 0.2}, "definitions": {"electron_barrier_eV": "The substrate's conduction edge less the Fermi level.", "hole_barrier_eV": "The Fermi level less the substrate's valence edge.", "work_of_separation_J_per_m2": "The energy to part the interface into two relaxed slabs, with the film still strained.", "shortest_distance_across_A": "The shortest distance between an atom of the substrate and one of the film.", "interface_dipole_eV": "How far joining raises the film's levels against the substrate's, from where a common vacuum level puts them.", "standard_errors": "Rough allowances for tied endings, a field in a slab or charge in r²SCAN's bands. They aren't statistical, and leave out the method's own error."}, "search": ["the learned potential PET-MAD, with D3's dispersion, relaxed 32 placings of 2 pairs of endings, and has a work of separation of 2.51 J/m² for this one", "LiAlGe ends, before relaxing and in one cell of its face, in LiAlGe, LiAlGe at 2.1 Å", "Pd₃S ends, before relaxing and in one cell of its face, in Pd, Pd₂S at 1.6 Å"], "other_endings": ["in the same DFT with Pd₃S ending in Pd₂S, Pd at 1.6 Å, which ranks 0.76 J/m² behind: electron barrier 0.26 eV, hole barrier 0.07 eV, dipole +1.56 eV and work of separation 1.58 J/m²"], "bonding": "shortest distance across 2.34 Å (S–Li, the film's atom first); contacts within 1.17 times their covalent radii and 0.7 Å of both atoms' shortest: S–Li 4.0 per nm² at 2.34–2.66 Å, Pd–Al 17.3 per nm² at 2.42–2.73 Å, Pd–Ge 17.3 per nm² at 2.43–2.91 Å, Pd–Li 21.3 per nm² at 2.47–3.07 Å", "structure": {"cell_A": [[4.208, 5.951, 0.0], [-8.416, 5.951, 0.0], [0.0, 0.0, 48.0]], "symbols": "Li Al Ge Li Al Ge Li Al Ge Li Al Ge Li Al Ge Li Al Ge Li Al Ge Li Al Ge Li Al Ge Li Al Ge Li Al Ge Li Al Ge Li Al Ge Li Al Ge Li Al Ge Li Al Ge Li Al Ge Li Al Ge Li Al Ge Li Al Ge Li Al Ge Li Al Ge Li Al Ge Li Al Ge Li Al Ge Li Al Ge Li Al Ge Li Al Ge Li Al Ge Li Al Ge Li Al Ge Li Al Ge Li Al Ge Pd Pd S Pd Pd Pd S Pd Pd Pd S Pd Pd Pd S Pd Pd Pd S Pd Pd Pd S Pd Pd Pd S Pd Pd Pd S Pd Pd Pd S Pd Pd Pd S Pd Pd Pd S Pd Pd Pd S Pd Pd Pd S Pd Pd Pd S Pd Pd Pd S Pd Pd Pd S Pd", "substrate_atoms": 99, "positions_from_the_learned_potential_A": [[-4.21, 5.79, 6.78], [-4.21, 8.54, 7.57], [-2.1, 7.39, 7.01], [-2.1, 8.96, 9.25], [-6.31, 6.01, 9.15], [-4.21, 10.46, 9.19], [-4.21, 5.95, 11.32], [-4.21, 8.92, 11.31], [-2.1, 7.43, 11.34], [-2.1, 8.93, 13.42], [-2.1, 5.95, 13.42], [-4.21, 10.41, 13.42], [-4.21, 11.9, 15.52], [-4.21, 8.93, 15.52], [-2.1, 7.44, 15.52], [-2.1, 8.93, 17.63], [-2.1, 5.95, 17.63], [-4.21, 10.41, 17.63], [-4.21, 5.95, 19.73], [-4.21, 8.93, 19.73], [-2.1, 7.44, 19.73], [-2.1, 8.93, 21.83], [-6.31, 5.95, 21.83], [-4.21, 10.41, 21.83], [-4.21, 5.96, 23.93], [-4.2, 8.97, 24.0], [-2.11, 7.44, 23.89], [-2.17, 8.74, 26.09], [-2.09, 5.9, 25.9], [-4.21, 10.44, 26.12], [-4.14, 5.37, 29.25], [-4.11, 8.79, 28.55], [-2.18, 7.06, 28.12], [-4.21, 11.74, 6.78], [-0.0, 2.59, 7.57], [-6.31, 7.39, 7.01], [2.1, 3.01, 9.25], [2.1, 6.01, 9.15], [0.0, 4.51, 9.19], [-4.21, 11.9, 11.32], [0.0, 2.97, 11.31], [-6.31, 7.43, 11.34], [2.1, 2.98, 13.42], [-6.31, 5.95, 13.42], [0.0, 4.46, 13.42], [0.0, 5.95, 15.52], [0.0, 2.98, 15.52], [-6.31, 7.44, 15.52], [2.1, 2.98, 17.63], [-6.31, 5.95, 17.63], [0.0, 4.46, 17.63], [0.0, 0.0, 19.73], [0.0, 2.98, 19.73], [-6.31, 7.44, 19.73], [-6.31, 8.93, 21.83], [2.1, 5.95, 21.83], [0.0, 4.46, 21.83], [-4.21, 11.9, 23.96], [0.0, 2.98, 23.96], [-6.3, 7.5, 23.9], [-6.22, 8.91, 26.25], [-6.34, 6.01, 25.88], [0.03, 4.47, 26.05], [3.77, 5.58, 28.82], [0.03, 2.77, 28.02], [-6.18, 7.17, 28.17], [-0.0, 5.79, 6.78], [-0.0, 8.54, 7.57], [2.1, 7.39, 7.01], [-2.1, 3.01, 9.25], [-2.1, 6.01, 9.15], [-4.21, 4.51, 9.19], [0.0, 5.95, 11.32], [0.0, 8.92, 11.31], [2.1, 7.43, 11.34], [-2.1, 2.98, 13.42], [2.1, 5.95, 13.42], [-4.21, 4.46, 13.42], [-4.21, 5.95, 15.52], [0.0, 8.93, 15.52], [2.1, 7.44, 15.52], [-2.1, 2.98, 17.63], [2.1, 5.95, 17.63], [-4.21, 4.46, 17.63], [0.0, 5.95, 19.73], [0.0, 8.93, 19.73], [2.1, 7.44, 19.73], [-2.1, 2.98, 21.83], [-2.1, 5.95, 21.83], [-4.21, 4.46, 21.83], [0.02, 5.94, 23.94], [-0.01, 8.91, 23.95], [2.11, 7.41, 23.91], [-2.14, 2.9, 25.87], [2.12, 5.97, 26.09], [-4.26, 4.48, 26.04], [0.45, 5.53, 28.7], [-0.14, 8.83, 28.06], [-2.09, 1.57, 28.11], [-5.25, 6.11, 40.97], [-3.64, 8.38, 40.97], [-5.92, 8.29, 41.22], [-2.94, 10.65, 39.46], [-4.88, 9.26, 37.81], [-6.49, 6.98, 37.81], [-4.2, 7.07, 37.78], [-2.91, 10.62, 36.13], [-5.14, 6.08, 34.48], [-3.58, 8.35, 34.45], [-5.89, 8.26, 34.34], [-2.88, 10.71, 32.88], [-4.38, 9.08, 31.16], [-6.42, 6.22, 30.48], [-4.21, 6.73, 31.12], [-6.52, 4.63, 27.88], [-1.04, 3.13, 40.97], [0.57, 5.41, 40.97], [-1.71, 5.32, 41.22], [1.27, 7.67, 39.46], [-0.67, 6.28, 37.81], [-2.28, 4.01, 37.81], [0.01, 4.09, 37.78], [1.3, 7.65, 36.13], [-0.93, 3.06, 34.37], [0.67, 5.29, 34.5], [-1.59, 5.24, 34.52], [1.18, 7.45, 32.89], [-1.57, 6.01, 30.25], [-2.05, 3.75, 31.78], [-0.02, 4.13, 30.87], [0.76, 7.81, 30.12], [3.17, 4.62, 40.97], [0.57, 0.95, 40.97], [2.49, 6.8, 41.22], [1.27, 3.21, 39.46], [-0.67, 1.82, 37.81], [1.93, 5.49, 37.81], [-4.2, 11.53, 37.78], [1.3, 3.18, 36.13], [-5.19, 10.51, 34.38], [-7.75, 6.85, 34.57], [2.61, 6.75, 34.48], [1.26, 3.05, 32.56], [-0.57, 1.77, 30.49], [1.87, 5.42, 31.19], [-4.27, 11.41, 31.22], [1.87, 3.18, 29.56], [-1.04, 7.59, 40.97], [-3.64, 3.92, 40.97], [-1.71, 9.78, 41.22], [-2.94, 6.18, 39.46], [-4.88, 4.79, 37.81], [-2.28, 8.47, 37.81], [0.01, 8.56, 37.78], [-2.91, 6.16, 36.13], [-0.98, 7.55, 34.67], [-3.54, 3.86, 34.43], [-1.63, 9.74, 34.53], [-2.8, 6.19, 32.86], [-4.66, 4.35, 31.76], [-1.86, 8.87, 29.87], [-0.84, 7.97, 31.85], [-2.12, 4.34, 27.86]], "relaxed_positions_A": [[-4.21, 5.79, 6.78], [-4.21, 8.54, 7.57], [-2.1, 7.39, 7.01], [-2.1, 8.96, 9.25], [-6.31, 6.01, 9.15], [-4.21, 10.46, 9.19], [-4.21, 5.95, 11.32], [-4.21, 8.92, 11.31], [-2.1, 7.43, 11.34], [-2.1, 8.93, 13.42], [-2.1, 5.95, 13.42], [-4.21, 10.41, 13.42], [-4.21, 11.9, 15.52], [-4.21, 8.93, 15.52], [-2.1, 7.44, 15.52], [-2.1, 8.93, 17.63], [-2.1, 5.95, 17.63], [-4.21, 10.41, 17.63], [-4.21, 5.95, 19.73], [-4.21, 8.93, 19.73], [-2.1, 7.44, 19.73], [-2.1, 8.93, 21.83], [-6.31, 5.95, 21.83], [-4.21, 10.41, 21.83], [-4.23, 5.97, 23.94], [-4.2, 8.97, 23.98], [-2.12, 7.43, 23.9], [-2.21, 8.72, 26.08], [-2.08, 5.93, 25.96], [-4.22, 10.45, 26.12], [-4.17, 5.31, 29.36], [-4.12, 8.83, 28.61], [-2.27, 7.07, 28.2], [-4.21, 11.74, 6.78], [-0.0, 2.59, 7.57], [-6.31, 7.39, 7.01], [2.1, 3.01, 9.25], [2.1, 6.01, 9.15], [0.0, 4.51, 9.19], [-4.21, 11.9, 11.32], [0.0, 2.97, 11.31], [-6.31, 7.43, 11.34], [2.1, 2.98, 13.42], [-6.31, 5.95, 13.42], [0.0, 4.46, 13.42], [0.0, 5.95, 15.52], [0.0, 2.98, 15.52], [-6.31, 7.44, 15.52], [2.1, 2.98, 17.63], [-6.31, 5.95, 17.63], [0.0, 4.46, 17.63], [0.0, 0.0, 19.73], [0.0, 2.98, 19.73], [-6.31, 7.44, 19.73], [-6.31, 8.93, 21.83], [2.1, 5.95, 21.83], [0.0, 4.46, 21.83], [-4.2, 11.91, 23.94], [-0.0, 2.98, 23.94], [-6.3, 7.51, 23.91], [-6.23, 8.92, 26.24], [-6.37, 6.04, 25.92], [0.03, 4.48, 26.06], [3.78, 5.56, 28.84], [0.01, 2.79, 28.0], [-6.16, 7.16, 28.24], [-0.0, 5.79, 6.78], [-0.0, 8.54, 7.57], [2.1, 7.39, 7.01], [-2.1, 3.01, 9.25], [-2.1, 6.01, 9.15], [-4.21, 4.51, 9.19], [0.0, 5.95, 11.32], [0.0, 8.92, 11.31], [2.1, 7.43, 11.34], [-2.1, 2.98, 13.42], [2.1, 5.95, 13.42], [-4.21, 4.46, 13.42], [-4.21, 5.95, 15.52], [0.0, 8.93, 15.52], [2.1, 7.44, 15.52], [-2.1, 2.98, 17.63], [2.1, 5.95, 17.63], [-4.21, 4.46, 17.63], [0.0, 5.95, 19.73], [0.0, 8.93, 19.73], [2.1, 7.44, 19.73], [-2.1, 2.98, 21.83], [-2.1, 5.95, 21.83], [-4.21, 4.46, 21.83], [-0.0, 5.95, 23.94], [-0.02, 8.91, 23.95], [2.1, 7.41, 23.91], [-2.12, 2.93, 25.86], [2.12, 5.98, 26.09], [-4.27, 4.49, 26.05], [0.41, 5.53, 28.69], [-0.19, 8.84, 28.07], [-2.1, 1.57, 28.12], [-5.24, 6.11, 41.01], [-3.63, 8.38, 41.01], [-5.91, 8.29, 41.25], [-2.93, 10.64, 39.49], [-4.87, 9.25, 37.84], [-6.48, 6.98, 37.84], [-4.19, 7.07, 37.81], [-2.9, 10.62, 36.17], [-5.09, 6.03, 34.44], [-3.53, 8.35, 34.52], [-5.84, 8.25, 34.38], [-2.89, 10.69, 32.92], [-4.4, 9.12, 31.16], [-6.39, 6.22, 30.56], [-4.17, 6.77, 31.19], [-6.53, 4.59, 27.87], [-1.03, 3.13, 41.01], [0.58, 5.41, 41.01], [-1.7, 5.32, 41.25], [1.28, 7.67, 39.49], [-0.66, 6.28, 37.84], [-2.27, 4.0, 37.84], [0.02, 4.09, 37.81], [1.31, 7.65, 36.17], [-0.89, 3.02, 34.35], [0.7, 5.3, 34.54], [-1.57, 5.2, 34.56], [1.19, 7.46, 32.93], [-1.6, 5.92, 30.24], [-2.03, 3.72, 31.81], [0.03, 4.16, 30.94], [0.72, 7.76, 30.1], [3.18, 4.62, 41.01], [0.58, 0.94, 41.01], [2.5, 6.8, 41.25], [1.28, 3.21, 39.49], [-0.66, 1.81, 37.84], [1.94, 5.49, 37.84], [-4.19, 11.53, 37.81], [1.31, 3.18, 36.17], [-5.16, 10.48, 34.49], [-7.68, 6.86, 34.6], [2.65, 6.73, 34.54], [1.32, 3.14, 32.63], [-0.58, 1.77, 30.38], [1.92, 5.49, 31.19], [-4.24, 11.45, 31.26], [1.81, 3.22, 29.57], [-1.03, 7.59, 41.01], [-3.63, 3.92, 41.01], [-1.7, 9.78, 41.25], [-2.93, 6.18, 39.49], [-4.87, 4.79, 37.84], [-2.27, 8.47, 37.84], [0.02, 8.55, 37.81], [-2.9, 6.16, 36.17], [-0.96, 7.51, 34.68], [-3.49, 3.84, 34.5], [-1.6, 9.73, 34.57], [-2.73, 6.2, 32.89], [-4.64, 4.36, 31.84], [-1.84, 8.9, 29.93], [-0.79, 7.99, 31.89], [-2.2, 4.3, 27.91]], "largest_force_eV_per_A": 0.055}, "notes_on_the_results": {"known_limit": "The crystals have begun to react or mix, which the values include, where atoms have lost at least half of their shortest bonds to their own crystal and are bonded to the other: 2 Pd of Pd₃S (from S to Al) and 1 Pd of Pd₃S (from S to Li). Against measurements of liquid metals on crystals with a gap, this method's works of separation did worse than predicting no change. They are those of ideal, clean faces, and can be many times the measured ones, above all on diamond, SiC and nitrides. Where a line on other endings gives only their values, their warnings weren't printed. Such an ending may have a field, charge in its bands, next to no gap or rearranged atoms, as about half of those in a test of junctions did. Our DFT code often warns that a k-mesh, which is shifted off Γ, lacks the crystal's symmetry. For 107 bulk crystals with that warning, the HSE06 gaps were within 0.1 eV of VASP's. Its effect on the slabs is untested.", "warnings": ["The Fermi level has reached r²SCAN's own valence band, whose carriers hold it back, so the barriers are less sure. The edges are read just behind the relaxed atoms.", "The interface has rearranged, moving an atom of Li in LiAlGe by 1.4 Å and an atom of Pd in Pd₃S by 2.6 Å. The work includes that, and another search could end elsewhere."]}, "run_times": ["structure search with the learned potential PET-MAD and D3 (163 atoms): 411 s on 16 vCPUs (AMD EPYC).", "r²SCAN+rVV10 potentials and edges of a bulk crystal in our DFT code (3 atoms): 5 s on 16 vCPUs (AMD EPYC).", "HSE06 band edges of a bulk crystal in our DFT code (3 atoms): 5 s on 16 vCPUs (AMD EPYC).", "r²SCAN+rVV10 relaxation of a slab in our DFT code, 5 runs (64 to 163 atoms): 56 to 252 s each on 16 vCPUs (AMD EPYC).", "r²SCAN+rVV10 single point of a slab in our DFT code, 2 runs (163 atoms): 251 to 349 s each on 60 vCPUs (AMD EPYC).", "r²SCAN+rVV10 single point of a slab in our DFT code, 3 runs (64 to 99 atoms): 91 to 138 s each on 16 vCPUs (AMD EPYC)."]}